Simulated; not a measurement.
{"formula": "BiO2", "space_group": "Pnna", "property": "surface energy and band edges", "of": {"face": "(1 1 0)", "termination": "O, with O at 0.74 Å, O at 1.11 Å, Bi at 1.63 Å, O at 1.90 Å and 2 Bi at 2.32 Å beneath it as cut"}, "method": {"name": "r²SCAN on a slab, with HSE06 for the band edges that are marked so", "program": "dft"}, "notes": ["The cut isn't flat, but goes round some atoms.", "The cut breaks 14.6 Bi–O (2.14 to 2.66 Å) bonds per nm², for the two new faces together.", "The slab is bare and stoichiometric. A learned potential (PET-OMat) chose its cut and starting positions, from which r²SCAN relaxed it, with its middle held.", "The values leave out spin–orbit coupling.", "The remaining notes are on the crystal's structure and ground state.", "The gap in r²SCAN is typically 20 to 30% too narrow, by our tests."], "caution": "Some of these results are doubtful; see the notes after them.", "structure": {"cell": {"a": 5.805, "b": 12.079, "c": 5.096}, "sites": [["Bi", "4c", 0.25, 0, 0.2237], ["Bi", "4d", 0.6313, 0.25, 0.25], ["O", "8e", 0.0761, 0.0951, 0.9255], ["O", "8e", 0.1283, 0.6792, 0.0047]], "relaxed_in": "r²SCAN", "starting_structure": "a guess, made by putting other elements into another crystal's structure, and relaxing or resizing it with learned potentials", "slab": {"atoms": 72, "thickness_A": 15.7, "surface_cell": {"a": 5.1, "b": 13.4, "gamma": 90.0}}}, "values": {"surface_energy_J_per_m2": null, "ionisation_energy_eV": null, "electron_affinity_eV": null}, "ground_state": {"method": "r²SCAN", "program": "dft", "energy_above_hull_meV_per_atom": 1, "magnetic_order": "none"}, "notes_on_the_results": {"notes": ["Relaxing forms new O–O bonds of 1.28 Å, as in O₂ or its anion, but the run has none of the spin that those have. So its figures are unreliable, and none is given as a value."], "on_the_method": {"known_error": "None applies, since it gives no value."}}, "run_times": {"this_property": ["The learned potential PET-OMat, first guess at the structure, which DFT may not use (24 atoms): 8 s on 4 vCPUs (AMD EPYC).", "The learned potential PET-OMat, screening and relaxations of candidate slabs, 4 runs (at most 128 atoms): from 2.8 min (1 face) to 10 min (12 faces) on 16 vCPUs (AMD EPYC), summing to 20 min.", "r²SCAN relaxation in a fixed cell, 6 runs (cell with vacuum): from 9 s (24 atoms, 12 k-points, 7 steps) to 4.6 min (96 atoms, 4 k-points, 11 steps) on 16 vCPUs, summing to 13 min.", "r²SCAN single point, 10 runs: from 14 s (48 atoms, 16 k-points, cell with vacuum) to 2.0 min (144 atoms, 9 k-points, cell with vacuum) on 16 vCPUs, summing to 8.2 min.", "r²SCAN single point, 2 runs (24 atoms): 21 s (9 k-points, cell with vacuum) and 26 s (32 k-points) on 4 vCPUs (Intel Xeon).", "r²SCAN single point with band energies, 3 runs (cell with vacuum): from 37 s (48 atoms, 16 k-points, bands at 38 k-points) to 4.6 min (144 atoms, 9 k-points, bands at 14 k-points) on 16 vCPUs, summing to 6.8 min.", "r²SCAN single point with band energies, 2 runs (24 atoms, 24 k-points, bands at 1 k-point): 16 to 18 s each on 4 vCPUs (Intel Xeon).", "HSE06 single point with band energies (24 atoms, 24 k-points, bands at 2 k-points): 24 s on 16 vCPUs (AMD EPYC).", "HSE06 single point, 3 runs (cell with vacuum): from 22 s (24 atoms, 9 k-points) to 13 min (48 atoms, 8 k-points) on 16 vCPUs, summing to 26 min.", "Together these used 20 vCPU-hours.", "These runs were for 3 cuts of its faces together."]}}